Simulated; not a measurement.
{"series": "Pairs of Sc on a site of Hf with a defect on a site of Zr in polar Hf0.5Zr0.5O2 with its cations ordered, at the charge 0", "what_changes": "the partner", "about": "These values are gathered from the members' own records, and the series may have further members that aren't given here. A pair of members is compared in the methods that have both. The methods disagree on it if two put it in opposite orders, each by more than any stated margin, and it's otherwise too close to tell if one is within that margin. Signs are counted likewise. A percentage is null where the mean size is within the margin. Agreement between methods doesn't show that they're right.", "quantities": [{"quantity": "the relaxation volume, in Å³", "methods_and_checks": ["Plane-wave PAW DFT, from supercells' stresses, with each method on its own lattice. Against measurements, and as a share of their mean size, HSE06 missed the volumes of 12 dopants in Si, Ge, GaAs and diamond by 20% on average, the pressure shifts of 16 levels in Si, Ge, GaAs and InP by 19%, and the traceless dipoles of 6 defects in Si and diamond by 26%, with every clear sign right. Most of those levels' shifts are largely the band's own. No other host was checked, and so no oxide or nitride."], "members": [{"member": "La on a site of Zr", "HSE06": 13.2, "DD-r²SCAN": 12.8, "r²SCAN": 13.0}, {"member": "Y on a site of Zr", "HSE06": 10.2, "DD-r²SCAN": 10.2, "r²SCAN": 10.3}], "agreement": {"margin": 0.7, "all methods": {"on_each_member's_sign": {"agree": 2, "disagree": 0}, "on_each_pair's_order": {"agree": 1, "disagree": 0}}, "DD-r²SCAN against HSE06": {"on_each_member's_sign": {"agree": 2, "disagree": 0}, "on_each_pair's_order": {"agree": 1, "disagree": 0}, "mean_difference": -0.2, "mean_absolute_difference_as_percent_of_the_mean_size": 1.7, "mean_absolute_difference_in_changes_between_members_as_percent_of_their_mean_size": 13.3}, "r²SCAN against HSE06": {"on_each_member's_sign": {"agree": 2, "disagree": 0}, "on_each_pair's_order": {"agree": 1, "disagree": 0}, "mean_difference": -0.05, "mean_absolute_difference_as_percent_of_the_mean_size": 1.3, "mean_absolute_difference_in_changes_between_members_as_percent_of_their_mean_size": 10.0}}}]}